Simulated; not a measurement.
{"material": "P-6m2 NbN(10-10) on I4/mmm SnF₄(001)", "family": "metals on semiconductors and insulators", "design": {"substrate": "SnF4", "film": "NbN P-6m2", "fit": 1}, "method": "One abrupt interface between two stoichiometric slabs in vacuum, at 0 K, with the film strained to the substrate. Indices are on the axes of each space group's standard setting. Each crystal was relaxed beforehand in r²SCAN+rVV10 in VASP. The learned potential PET-MAD ranked its faces and endings, and with D3 chose the arrangement, and but for magnetic metals and some other magnets set the film's thinning and inner displacements and each slab's far face, which DFT holds as they are. r²SCAN+rVV10 in our DFT code (PAW, 480 eV, dipole correction) relaxed up to 6 Å on each side of the interface, and the same atoms of each slab alone, for up to three pairs of endings. The values are those of the pair with the highest work of separation less the cost of its two cuts, which is the potential's less what the bare slabs gain in DFT. Band edges are those of the unstrained bulk crystals in HSE06, plus any spin–orbit shift from r²SCAN in VASP, lined up by the atoms' potentials in each slab's middle, and followed to the interface along any field there.", "check_against_measurements": {"summary": "The barriers were compared with published measurements on 249 pairs, whatever face was measured and with a pair's two barriers related by its measured gap, and were 0.45 eV off for electrons and 0.53 for holes (root mean square), with the largest misses on wide gaps. Their differences between two substrates under one metal beat predicting none, though for electrons only narrowly without the gaps of over 5 eV, but those between two metals on one substrate didn't: they were 0.44 eV off against 0.38, though 70% of those measured at 0.2 eV or more had the right sign. The works were compared with those of 62 pairs, mostly from liquid drops on ceramics or glass and then raised by 28% (the median by which the solid metals' calculated surface energies exceed their liquids' measured surface tensions), and were 0.76 J/m² too high on average, most of all on nitrides, SiC and diamond, and their differences were worse than predicting none (1.04 against 0.54 J/m²). The dipole is unchecked. Where two metals' barriers were calculated to differ by 0.65 eV or more, the measured difference was typically a third of that, so a ranking of metals is the calculation's, and may not hold in real contacts. The 25 electron barriers that were calculated at 0.6 eV or less, with 1.5 eV or more for holes, were 0.5 eV too low on average. About a fifth of the library was added after this comparison: most of its magnets, ordered alloys and semimetals, every crystal of over 24 atoms, and those with Pr, Nd or a noble gas. Eleven electron barriers with those metals, seven of them Cr's, were then 0.77 eV off, or 0.43 without Cr on BN, which was 2.2 eV too low. Three more were stopped unfinished.", "properties": {"electron barrier": {"bar": "missed, with an error in a change of substrate of 0.63 eV, against a bar of 0.40 and 1.31 for predicting no change", "least_change_taken_as_resolved": "0.65 eV"}, "hole barrier": {"bar": "missed, with an error in a change of substrate of 0.80 eV, against a bar of 0.40 and 1.71 for predicting no change", "least_change_taken_as_resolved": "0.8 eV"}}, "failed": {"a barrier's change between two metals on one substrate": "an error of 0.44 eV, against a bar of 0.40 and 0.38 for predicting no change", "work of separation": "an error in a change of 1.04 J/m², against a bar of 0.45 and 0.54 for predicting no change"}}, "warnings": ["Nothing tests how far the two crystals would react in time, or whether this interface could be grown. Other faces, endings or oxygen contents can give very different values."], "caution": "Some of these results are doubtful; see the notes after them.", "substrate": {"formula": "SnF4", "space_group": "I4/mmm", "lattice_lengths_A": [4.065, 4.065, 7.606], "face": "(001)", "cells_in_the_ending": 1, "outer_planes_before_relaxing": "F, SnF₂ at 1.9 Å", "on_the_relaxed_bare_face": "each element's outermost atom lies at a depth of 0.0 Å for F and 1.9 Å for Sn", "hse06_gap_eV": 5.54, "r2scan_rvv10_gap_without_spin_orbit_coupling_eV": 4.07, "spin_orbit_coupling_included": true, "bare_ionisation_energy_eV": 12.5, "bare_electron_affinity_eV": 6.95}, "film": {"formula": "NbN", "space_group": "P-6m2", "lattice_lengths_A": [2.948, 2.948, 2.873], "face": "(10-10)", "cells_in_the_ending": 1, "outer_planes_before_relaxing": "N, Nb at 0.9 Å, N at 2.6 Å", "on_the_relaxed_bare_face": "each element's outermost atom lies at a depth of 0.0 Å for N and 0.6 Å for Nb", "note": "The lattice lengths are the unstrained crystal's, and the bare levels the strained film's.", "bare_work_function_eV": 5.63}, "fit": "2 cells of NbN(10-10) on 1 of SnF₄(001), with [1-21-3] along [100], in 16.5 Å² and 45 atoms; the film is strained by +0.1% and −2.5% in the plane and +0.8% along its normal", "values": {"electron_barrier_eV": 0.05, "hole_barrier_eV": 5.5, "work_of_separation_J_per_m2": 0.37, "shortest_distance_across_A": 2.53, "interface_dipole_eV": -1.37}, "standard_errors": {"electron_barrier_eV": 0.2, "hole_barrier_eV": 0.2, "interface_dipole_eV": 0.2}, "definitions": {"electron_barrier_eV": "The substrate's conduction edge less the Fermi level.", "hole_barrier_eV": "The Fermi level less the substrate's valence edge.", "work_of_separation_J_per_m2": "The energy to part the interface into two relaxed slabs, with the film still strained.", "shortest_distance_across_A": "The shortest distance between an atom of the substrate and one of the film.", "interface_dipole_eV": "How far joining raises the film's levels against the substrate's, from where a common vacuum level puts them.", "standard_errors": "Rough allowances for tied endings, a field in a slab, charge in r²SCAN's bands or a semimetal's gap on the k-mesh. They aren't statistical, and leave out the method's own error."}, "search": ["the learned potential PET-MAD, with D3's dispersion, relaxed 32 placings, and has a work of separation of 0.54 J/m² for this one", "SnF₄ ends, before relaxing and in one cell of its face, in F, SnF₂ at 1.9 Å", "NbN ends, before relaxing and in one cell of its face, in N, Nb at 0.9 Å, N at 2.6 Å"], "other_endings": [], "bonding": "shortest distance across 2.53 Å (Nb–F, the film's atom first); contacts within 1.17 times their covalent radii and 0.7 Å of both atoms' shortest: Nb–F 6.1 per nm² at 2.53 Å", "structure": {"cell_A": [[4.065, 0.0, 0.0], [0.0, 4.065, 0.0], [0.0, 0.0, 46.08]], "symbols": "F Sn F F F F Sn F F F F Sn F F F F Sn F F F F Sn F F F Nb N Nb N Nb N Nb N Nb N Nb N Nb N Nb N Nb N Nb N", "substrate_atoms": 25, "positions_from_the_learned_potential_A": [[4.05, 0.0, 7.04], [4.06, 4.06, 8.92], [4.06, 2.03, 8.9], [2.03, 4.06, 8.9], [4.06, 0.0, 10.81], [2.03, 2.03, 10.94], [2.03, 2.03, 12.83], [2.03, 0.0, 12.83], [0.0, 2.03, 12.83], [2.03, 2.03, 14.73], [0.0, 0.0, 14.73], [0.0, 0.0, 16.64], [0.0, 2.03, 16.64], [2.03, 0.0, 16.64], [4.06, 4.06, 18.54], [2.03, 2.03, 18.54], [2.03, 2.03, 20.44], [2.03, 0.0, 20.44], [0.0, 2.03, 20.44], [2.03, 2.04, 22.36], [4.06, 0.01, 22.34], [0.01, 0.02, 24.22], [0.0, 2.05, 24.36], [2.04, 0.01, 24.36], [0.01, 0.03, 26.13], [2.03, 2.07, 39.04], [4.06, 2.07, 38.16], [1.01, 3.08, 36.48], [3.05, 3.09, 35.61], [2.03, 2.07, 33.9], [0.0, 2.07, 33.03], [1.02, 3.08, 31.32], [3.05, 3.08, 30.47], [0.0, 0.03, 28.64], [0.0, 2.06, 28.12], [0.0, 0.04, 39.04], [2.03, 0.04, 38.16], [3.05, 1.05, 36.48], [1.01, 1.05, 35.61], [4.06, 0.04, 33.9], [2.03, 0.03, 33.03], [3.05, 1.05, 31.32], [1.02, 1.05, 30.47], [2.03, 2.07, 28.72], [2.03, 0.03, 28.12]], "relaxed_positions_A": [[4.05, 0.0, 7.04], [4.06, 4.06, 8.92], [4.06, 2.03, 8.9], [2.03, 4.06, 8.9], [4.06, 0.0, 10.81], [2.03, 2.03, 10.94], [2.03, 2.03, 12.83], [2.03, 0.0, 12.83], [0.0, 2.03, 12.83], [2.03, 2.03, 14.73], [0.0, 0.0, 14.73], [0.0, 0.0, 16.64], [0.0, 2.03, 16.64], [2.03, 0.0, 16.64], [4.06, 4.06, 18.54], [2.03, 2.03, 18.54], [2.03, 2.03, 20.44], [2.03, 0.0, 20.44], [0.0, 2.03, 20.44], [2.03, 2.04, 22.34], [4.06, 0.01, 22.32], [-0.0, 0.01, 24.21], [-0.0, 2.05, 24.31], [2.03, 0.01, 24.31], [0.0, 0.02, 26.12], [2.03, 2.07, 39.04], [4.06, 2.06, 38.16], [1.01, 3.08, 36.48], [3.05, 3.08, 35.61], [2.03, 2.06, 33.9], [0.0, 2.06, 33.04], [1.02, 3.08, 31.32], [3.05, 3.07, 30.47], [0.0, 0.03, 28.64], [0.0, 2.06, 28.11], [0.0, 0.03, 39.04], [2.03, 0.03, 38.16], [3.05, 1.05, 36.48], [1.01, 1.05, 35.61], [4.07, 0.03, 33.9], [2.04, 0.03, 33.04], [3.05, 1.04, 31.32], [1.02, 1.05, 30.47], [2.03, 2.06, 28.71], [2.03, 0.03, 28.11]], "largest_force_eV_per_A": 0.054}, "notes_on_the_results": {"known_limit": "Against measurements of liquid metals on crystals with a gap, this method's works of separation did worse than predicting no change. They are those of ideal, clean faces, and can be many times the measured ones, above all on diamond, SiC and nitrides. Our DFT code often warns that a k-mesh, which is shifted off Γ, lacks the crystal's symmetry. For 107 bulk crystals with that warning, the HSE06 gaps were within 0.1 eV of VASP's. Its effect on the slabs is untested. ", "warnings": ["The Fermi level has reached r²SCAN's own conduction band, whose carriers hold it back, so the barriers are less sure. The edges are read just behind the relaxed atoms."]}, "run_times": ["structure search with the learned potential PET-MAD and D3 (45 atoms): 105 s on 16 vCPUs (Intel Xeon).", "r²SCAN+rVV10 potentials and edges of a bulk crystal in our DFT code (5 atoms): 5 s on 16 vCPUs (AMD EPYC).", "HSE06 band edges of a bulk crystal in our DFT code (5 atoms): 6 s on 16 vCPUs (AMD EPYC).", "r²SCAN+rVV10 relaxation of a slab in our DFT code, 3 runs (20 to 45 atoms): 23 to 51 s each on 16 vCPUs (AMD EPYC, Intel Xeon).", "r²SCAN+rVV10 single point of a slab in our DFT code, 3 runs (20 to 45 atoms): 20 to 52 s each on 16 vCPUs (AMD EPYC, Intel Xeon)."]}